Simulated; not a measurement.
{"material": "amorphous Sb₂₂Si₁₃Ge₁₂Se₃₂.₉S₂₀.₁", "family": "chalcogenide glasses", "design": {"Ge": 12, "As": 0, "Sb": 22, "Si": 13, "Ga": 0, "chalcogens": {"Se": 62, "S": 38}}, "nominal_atomic_percent": {"Sb": 22, "Si": 13, "Ge": 12, "Se": 32.86, "S": 20.14}, "method": "One small cell of this glass, which a learned potential quenched from the melt. r²SCAN-D3 in the DFT code relaxed the atoms without spin, in a cell whose volume the potential had set, and HSE06 was run on the result. A gap lies between a cell's highest filled and lowest empty levels at Γ. The gap without tail states leaves about four orbitals per hundred atoms out of each band. The formation energy is from the elements' crystals, with no correction. The quench is many orders of magnitude faster than any real melt's, and the glass has no hydrogen or pores, so a deposited film may be denser or lighter. This composition may crystallise or unmix when it is really melted. In tests r²SCAN-D3 lowered the potential's resting cells by 20 to 75 meV/atom, so the potential's structures are approximate.", "check_against_measurements": "None of these values has been checked against measurements.", "atoms_in_the_cell": {"Ge": 10, "S": 16, "Sb": 18, "Se": 26, "Si": 10}, "shows_crystalline_order": false, "formation_energy_ev_per_atom": -0.265, "r2scan_gap_ev": 0.541, "r2scan_gap_without_tail_states_ev": 1.67, "hse06_gap_ev": 0.847, "hse06_gap_without_tail_states_ev": 2.054, "relaxation": {"converged": true, "steps": 14, "energy_change_ev": -2.224, "largest_force_left_ev_per_angstrom": 0.052}, "structure_from_the_learned_potential": {"cubic_cell_side_angstrom": 13.355, "positions_angstrom": {"Ge": [[1.687, 8.195, 5.215], [12.422, 8.849, 12.294], [1.69, 3.64, 6.925], [1.116, 9.051, 2.233], [13.228, 5.094, 9.317], [4.117, 3.444, 2.877], [4.855, 6.217, 8.646], [6.914, 5.617, 1.358], [2.322, 5.885, 6.044], [8.424, 0.128, 6.706]], "S": [[1.504, 3.327, 9.101], [11.546, 11.624, 8.672], [7.638, 12.269, 8.556], [11.471, 3.595, 8.712], [2.311, 4.97, 3.849], [9.738, 2.482, 11.651], [2.613, 13.251, 12.813], [9.657, 6.71, 12.461], [1.101, 13.348, 7.837], [6.124, 12.571, 12.63], [3.143, 3.838, 0.615], [2.798, 12.319, 5.229], [5.526, 5.357, 3.055], [9.53, 12.339, 11.866], [4.486, 13.165, 8.377], [12.495, 0.961, 10.846]], "Sb": [[7.655, 7.69, 6.212], [8.833, 2.202, 3.268], [11.657, 7.523, 6.7], [7.242, 3.633, 5.214], [9.289, 4.308, 1.359], [9.589, 10.144, 8.84], [8.577, 8.754, 13.253], [0.98, 2.538, 0.634], [7.059, 7.819, 9.088], [10.129, 6.434, 3.076], [9.136, 6.045, 10.094], [4.468, 3.86, 9.947], [3.095, 5.522, 11.903], [9.76, 9.607, 6.004], [9.522, 5.548, 5.791], [11.218, 0.026, 7.007], [5.831, 6.438, 12.35], [3.229, 10.011, 8.936]], "Se": [[12.434, 12.052, 5.081], [3.607, 2.335, 6.21], [6.765, 4.268, 11.262], [1.111, 9.735, 7.199], [5.05, 9.853, 7.055], [3.463, 10.014, 13.029], [11.112, 7.763, 9.316], [13.015, 3.138, 5.696], [7.849, 2.36, 7.403], [10.877, 9.846, 0.925], [13.004, 8.159, 3.914], [2.856, 7.417, 9.319], [0.081, 11.009, 11.512], [8.362, 11.85, 2.152], [3.152, 8.902, 3.467], [1.529, 1.471, 2.956], [4.72, 12.331, 2.393], [11.413, 0.383, 0.956], [4.713, 5.943, 6.277], [6.791, 1.915, 1.626], [0.804, 7.695, 0.325], [7.886, 7.746, 2.314], [6.588, 12.697, 5.285], [0.667, 11.355, 1.881], [12.768, 4.568, 11.742], [12.796, 4.214, 1.995]], "Si": [[10.806, 0.694, 12.123], [2.999, 0.276, 6.911], [11.616, 2.916, 10.693], [1.6, 11.371, 13.142], [4.259, 12.08, 0.171], [0.723, 3.482, 3.713], [6.595, 13.037, 1.314], [10.011, 11.976, 0.561], [5.915, 11.948, 7.316], [0.993, 11.861, 6.288]]}}, "structure_relaxed_by_dft": {"cubic_cell_side_angstrom": 13.355, "positions_angstrom": {"Ge": [[2.337, 8.579, 4.964], [12.325, 8.826, 12.096], [1.784, 3.767, 6.927], [1.272, 8.928, 1.979], [13.116, 5.083, 9.244], [4.598, 3.265, 3.317], [4.73, 6.372, 8.747], [7.101, 5.506, 1.443], [2.265, 5.996, 5.922], [8.137, 0.122, 6.829]], "S": [[1.602, 3.504, 9.121], [11.057, 12.129, 8.895], [7.463, 12.076, 8.581], [11.413, 3.421, 8.781], [2.619, 4.736, 3.907], [9.776, 2.42, 11.792], [2.611, 13.196, 12.447], [9.54, 6.663, 12.358], [0.92, 0.145, 7.983], [6.185, 12.847, 12.435], [3.425, 3.426, 0.483], [2.508, 12.236, 5.429], [5.695, 5.377, 3.15], [9.648, 12.268, 11.937], [4.308, 13.075, 8.486], [12.601, 0.998, 11.131]], "Sb": [[7.559, 7.71, 6.312], [8.644, 2.302, 3.511], [11.723, 7.411, 6.633], [6.824, 3.743, 5.23], [9.555, 4.308, 1.675], [9.623, 10.091, 8.697], [8.609, 8.723, 13.235], [1.135, 2.498, 0.619], [6.935, 7.951, 9.167], [10.179, 6.643, 3.256], [9.011, 6.107, 9.941], [4.526, 3.979, 9.969], [3.178, 5.276, 12.209], [9.839, 9.489, 5.925], [9.439, 5.58, 5.884], [10.91, 0.229, 6.971], [5.883, 6.371, 12.526], [2.881, 10.032, 9.017]], "Se": [[12.171, 12.021, 5.263], [3.562, 2.278, 6.296], [6.942, 4.428, 11.21], [0.713, 9.842, 7.512], [4.778, 9.773, 7.167], [3.718, 10.042, 12.64], [11.218, 7.867, 9.182], [13.104, 3.235, 5.672], [7.699, 2.331, 7.438], [10.912, 9.756, 0.913], [0.06, 8.715, 3.986], [2.695, 7.455, 9.466], [0.213, 10.811, 11.216], [8.189, 11.636, 2.002], [3.415, 8.36, 2.706], [1.641, 1.39, 2.934], [4.674, 12.454, 2.099], [11.327, 0.304, 1.151], [4.659, 6.068, 6.395], [7.156, 1.961, 1.367], [0.566, 7.62, 0.156], [7.924, 7.759, 2.27], [6.412, 12.568, 5.368], [0.962, 11.26, 1.56], [12.733, 4.656, 11.708], [13.062, 4.259, 2.02]], "Si": [[10.855, 0.665, 12.279], [2.82, 0.281, 7.024], [11.628, 2.906, 10.788], [1.734, 11.243, 12.787], [4.326, 12.167, 13.215], [0.916, 3.39, 3.73], [6.636, 13.116, 1.163], [10.016, 11.887, 0.642], [5.68, 11.842, 7.401], [0.697, 11.899, 6.554]]}}, "run_times": ["a learned potential's quench at 0.5 K/ps in LAMMPS, 4 melts to a run, 4 runs (399 to 401 atoms): 5,772 to 7,921 s each on 4 vCPUs (AMD EPYC).", "a learned potential's quench of 6 small cells in LAMMPS (80 atoms): 246 s on 4 vCPUs (AMD EPYC).", "r²SCAN-D3 relaxation, 6 runs (80 to 83 atoms): 152 to 400 s each on 16 vCPUs (Intel Xeon).", "r²SCAN-D3 single point, 6 runs (80 to 83 atoms): 10 to 37 s each on 16 vCPUs (Intel Xeon).", "HSE06 single point, 6 runs (80 to 83 atoms): 38 to 71 s each on 16 vCPUs (Intel Xeon)."]}